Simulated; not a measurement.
{"reaction": "ReF6 + CH3OH → Re(CH3O)F5 + HF", "what": "Protolysis in the gas: the CH3O of CH3OH takes the place of F on Re, and that leaves with its H.", "about": "One reaction of two uncharged molecules in the gas. The first is a precursor for atomic layer or chemical vapour deposition, a fragment of one or the product of its earlier exchanges, and the other a co-reactant, etchant, by-product or radical that it may meet. Such reactions run where doses overlap, and are only analogues of those on a surface. The reaction was listed by rule, so the same pair may react faster in another way, and its molecules may never have been made. Each is taken as a monomer, though some, such as BH3 and many of Al's, dimerise. Formulas show which atoms are joined, and no multiple bonds.", "method": {"program": "PySCF 2.15.1, in Gaussian basis sets with density fitting. Elements beyond Kr have scalar-relativistic core potentials, and lighter ones no relativity.", "search": "The learned potential OrbMol-v2 searched each molecule's shapes, conformers and spins. It sought the path from random guesses with the bonds half made, and by drawing the free molecules together, and followed each saddle down on both sides. Isomers of one complex are taken to interconvert freely.", "structures": "The lowest few forms of each molecule and the lowest path's saddles were relaxed in ωB97X-D3(BJ), in def2-TZVP with def2-SVP on C and H. So were that path's intermediates, and the reactants' complex and the deepest one where the potential binds them by over 34 kJ/mol, in one whole spin. That functional also gave the harmonic vibrations (by finite differences), the dipoles, the Mayer bond orders and the Hirshfeld charges, whose free atoms are spherical, spin-restricted Hartree–Fock ones.", "energies": "Single points on those structures in def2-TZVPD, with no counterpoise correction. ωB97M-V is the main method, and each molecule has the spin that is lowest in it. Open shells are unrestricted, and so is a singlet saddle, pair's complex or molecule with a partly filled d shell, where ωB97X-D3(BJ) finds that lower. Those states were tested for stability only in that functional, from which the others start. The d⁰ molecules of Cr, Ru and Os were tested too, unless a doubt says otherwise, but are taken as open shells only where all four functionals prefer that by 8 kJ/mol or more, since exact exchange favours it. Other singlet molecules are restricted and untested. r²SCAN has no exact exchange, and usually puts barriers too low. Spin–orbit coupling is left out, but for the levels of free O, OH and halogen atoms, which are from separate first-order PBE0 runs in our DFT code.", "CCSD(T)": "On restricted Hartree–Fock orbitals with a frozen core, in def2-TZVPP, plus MP2's change on going to def2-QZVPP. It isn't extrapolated to a complete basis. Transition metals' outer s and p shells, and the d shells of Ga to Br and In to I, are correlated in these valence bases with no counterpoise correction, which overbinds their saddles and complexes (by up to 26 kJ/mol, or 39%, in a few tests in MP2).", "thermal_terms": "Ideal gases at 1 bar, of rigid rotors with unscaled harmonic vibrations, each in one conformer. The entropy of modes under about 100 cm⁻¹ is damped by Grimme's formula. All the methods share these terms.", "rates": "Transition-state theory from the free reactants over each saddle, with Eckart's tunnelling. That is in series with their meeting, as hard spheres 5 Å across, and with the products' parting, by detailed balance with such a meeting (or for a single product, with its falling apart at kT/h). They're forward rates, in the limit of high pressure, with any complex in a steady state. An error of 10 kJ/mol changes one eightfold at 300 °C. The shared entropies' error can be tenfold too, and isn't in the spread."}, "known_errors": ["Against measurements on small molecules, ωB97M-V missed three of our five marks. Its reaction enthalpies are off by 7 kJ/mol on average (8%) in 27 cases with no transition metal, which passed, and by 20 (24%) in 14 with one, which missed. Its 16 rates of abstraction are off threefold on average, which passed. Its 12 other rates are off twentyfold, and their changes between like cases by 106%, which missed. The worst are its only two of transition metals: Ti(NMe2)4 with NH3 is ten million times too slow, for no known reason, and Fe(CO)4 with H2, which changes spin, 20,000 times too fast. Its 20 activation energies are off by 7 kJ/mol (42%), which missed. In that order CCSD(T), which lacks that Ti case, is off by 6%, 16%, elevenfold, eightfold and 21%. Four more cases have no calculated rate. Nearly all the rates are of silanes and germanes, and none is of Mo, W, Ru, Rh or Ir, nor of an exchange between centres, a silylation, an addition to an oxo or a transfer of O.", "In 47 random cases with a rate, most of them small, a separate search from other random starts gave one over ten times higher in 1 (2%), by 300,000 times, and over ten times lower in 2.", "DFT refines only the potential's lowest saddle for a stage, unless that fails. "], "molecules": {"ReF6": {"spin": "doublet", "reacting_bonds": ["Re–F 1.82 Å, order 1.07"], "charges_e": ["Re +0.92"], "dipole_D": 0.0, "symmetry_number": 24}, "CH3OH": {"spin": "singlet", "reacting_bonds": ["H–O 0.96 Å, order 0.98"], "dipole_D": 1.78, "symmetry_number": 1}, "Re(CH3O)F5": {"spin": "doublet", "reacting_bonds": ["Re–O 1.78 Å, order 1.37"], "charges_e": ["Re +0.86"], "dipole_D": 4.99, "symmetry_number": 1}, "HF": {"spin": "singlet", "reacting_bonds": ["H–F 0.93 Å, order 0.97"], "dipole_D": 1.9, "symmetry_number": 1}}, "reaction_enthalpy_at_298_K_kJ_mol": {"ωB97M-V": -45.5, "PW6B95-D3(BJ)": -51.3, "PBE0-D3(BJ)": -48.5, "r²SCAN-D4": -41.8, "CCSD(T)": -63.6, "range": "21.8 kJ/mol, 43% of their mean size", "signs": "agree"}, "of_which_zero_point_kJ_mol": -2.1, "reaction_entropy_at_298_K_J_mol_K": -10.0, "ωB97M-V_reaction_free_energy_at_1_bar_kJ_mol": {"100 °C": -41.5, "200 °C": -40.3, "300 °C": -39.1, "400 °C": -38.0}, "paths": [{"whole_spin": "doublet", "tries": 216, "path": "The lowest found. A lower one may exist.", "stages": [{"saddle_between": "the reactants' complex and the products' complex, by descents in DFT", "imaginary_mode_cm-1": "404i", "enthalpy_over_the_free_reactants_at_298_K_kJ_mol": {"ωB97M-V": 32.7, "PW6B95-D3(BJ)": 32.4, "PBE0-D3(BJ)": 33.0, "r²SCAN-D4": 21.9, "range": "11.1 kJ/mol, 37% of their mean size", "signs": "agree"}, "of_which_zero_point_kJ_mol": 2.8, "entropy_at_298_K_J_mol_K": -167.0, "parting": ["Re–F 2.20 Å, order 0.45", "H–O 1.28 Å, order 0.34"], "forming": ["Re–O 1.98 Å, order 0.84", "H–F 1.07 Å, order 0.61"], "charge_on_the_first_reactants_atoms_e": -0.15, "spin_on_them": 0.98, "structure_Å": "Re 0.00 0.00 0.00; F -0.46 0.55 -1.70; F -0.65 1.54 0.73; F -2.16 -0.22 0.39; F 1.38 -1.07 -0.65; F 0.35 -0.66 1.70; F 1.49 1.11 0.03; C -0.28 -3.05 -0.20; H 0.45 -3.24 -0.99; H 0.20 -3.12 0.79; H -1.11 -3.77 -0.27; O -0.85 -1.75 -0.38; H -1.92 -1.22 0.08"}]}], "rates": {"°C": [100, 200, 300, 400], "log10_rate_constant_cm3_per_molecule_and_s": {"ωB97M-V": [-19.7, -18.6, -17.8, -17.3], "PW6B95-D3(BJ)": [-19.7, -18.6, -17.8, -17.2], "PBE0-D3(BJ)": [-19.7, -18.6, -17.9, -17.3], "r²SCAN-D4": [-18.2, -17.4, -16.8, -16.4], "range": [1.5, 1.2, 1.1, 0.9]}, "ωB97M-V_log10_chance_per_collision": [-10.3, -9.2, -8.5, -8.0], "ωB97M-V_limited_at_300_°C_by": "a saddle", "ωB97M-V_tunnelling_factor_at_the_highest_saddle": [1.1, 1.1, 1.0, 1.0]}, "doubts": ["An open 5d shell has strong spin–orbit coupling, which is left out, and can move these energies by tens of kJ/mol."], "run_times": ["search over shapes, conformers and spins, with the learned potential OrbMol-v2, 4 runs (2 to 11 atoms): 12 to 56 s each on 4 vCPUs (AMD EPYC, Intel Xeon).", "ωB97X-D3(BJ) relaxations and vibrations, and single points in four functionals, in PySCF (7 atoms): 1,198 s on 16 vCPUs (AMD EPYC).", "ωB97X-D3(BJ) relaxations and vibrations, and single points in four functionals, in PySCF, 2 runs (2 to 6 atoms): 10 to 31 s each on 4 vCPUs (AMD EPYC).", "ωB97X-D3(BJ) relaxations and vibrations, and single points in four functionals, in PySCF (11 atoms): 2,151 s on 8 vCPUs (AMD EPYC).", "search for a reaction's path, with the learned potential OrbMol-v2, 2 runs (13 atoms): 332 to 403 s each on 16 vCPUs (AMD EPYC, Intel Xeon).", "ωB97X-D3(BJ) saddle search and vibrations, and single points in four functionals, in PySCF (13 atoms): 4,954 s on 8 vCPUs (AMD EPYC).", "CCSD(T) in a triple-zeta basis, and MP2 in that and a quadruple-zeta one, in PySCF (7 atoms): 3,675 s on 16 vCPUs (AMD EPYC).", "CCSD(T) in a triple-zeta basis, and MP2 in that and a quadruple-zeta one, in PySCF, 2 runs (2 to 6 atoms): 4 to 21 s each on 4 vCPUs (AMD EPYC).", "CCSD(T) in a triple-zeta basis, and MP2 in that and a quadruple-zeta one, in PySCF (11 atoms): 11,680 s on 32 vCPUs (AMD EPYC)."]}